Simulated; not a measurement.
{"material": "Pm-3m TiTc(110) on R-3 MgPSe₃(0001)", "family": "metals on semiconductors and insulators", "design": {"substrate": "MgPSe3", "film": "TiTc", "fit": 1}, "method": "One abrupt interface between two stoichiometric slabs in vacuum, at 0 K, with the film strained to the substrate. Indices are on the axes of each space group's standard setting. Each crystal was relaxed beforehand in r²SCAN+rVV10 in VASP. The learned potential PET-MAD ranked its faces and endings, and with D3 chose the arrangement, and but for magnetic metals and some other magnets set the film's thinning and inner displacements and each slab's far face, which DFT holds as they are. r²SCAN+rVV10 in our DFT code (PAW, 480 eV, dipole correction) relaxed up to 6 Å on each side of the interface, and the same atoms of each slab alone, for up to three pairs of endings. The values are those of the pair with the highest work of separation less the cost of its two cuts, which is the potential's less what the bare slabs gain in DFT. Band edges are those of the unstrained bulk crystals in HSE06, plus any spin–orbit shift from r²SCAN in VASP, lined up by the atoms' potentials in each slab's middle, and followed to the interface along any field there.", "check_against_measurements": {"summary": "The barriers were compared with published measurements on 249 pairs, whatever face was measured and with a pair's two barriers related by its measured gap, and were 0.45 eV off for electrons and 0.53 for holes (root mean square), with the largest misses on wide gaps. Their differences between two substrates under one metal beat predicting none, though for electrons only narrowly without the gaps of over 5 eV, but those between two metals on one substrate didn't: they were 0.44 eV off against 0.38, though 70% of those measured at 0.2 eV or more had the right sign. The works were compared with those of 62 pairs, mostly from liquid drops on ceramics or glass and then raised by 28% (the median by which the solid metals' calculated surface energies exceed their liquids' measured surface tensions), and were 0.76 J/m² too high on average, most of all on nitrides, SiC and diamond, and their differences were worse than predicting none (1.04 against 0.54 J/m²). The dipole is unchecked. Where two metals' barriers were calculated to differ by 0.65 eV or more, the measured difference was typically a third of that, so a ranking of metals is the calculation's, and may not hold in real contacts. The 25 electron barriers that were calculated at 0.6 eV or less, with 1.5 eV or more for holes, were 0.5 eV too low on average. About a fifth of the library was added after this comparison: most of its magnets, ordered alloys and semimetals, every crystal of over 24 atoms, and those with Pr, Nd or a noble gas. Eleven electron barriers with those metals, seven of them Cr's, were then 0.77 eV off, or 0.43 without Cr on BN, which was 2.2 eV too low. Three more were stopped unfinished.", "properties": {"electron barrier": {"bar": "missed, with an error in a change of substrate of 0.63 eV, against a bar of 0.40 and 1.31 for predicting no change", "least_change_taken_as_resolved": "0.65 eV"}, "hole barrier": {"bar": "missed, with an error in a change of substrate of 0.80 eV, against a bar of 0.40 and 1.71 for predicting no change", "least_change_taken_as_resolved": "0.8 eV"}}, "failed": {"a barrier's change between two metals on one substrate": "an error of 0.44 eV, against a bar of 0.40 and 0.38 for predicting no change", "work of separation": "an error in a change of 1.04 J/m², against a bar of 0.45 and 0.54 for predicting no change"}}, "known_limit": "Against measurements of liquid metals on crystals with a gap, this method's works of separation did worse than predicting no change. They are those of ideal, clean faces, and can be many times the measured ones, above all on diamond, SiC and nitrides. Our DFT code often warns that a k-mesh, which is shifted off Γ, lacks the crystal's symmetry. For 107 bulk crystals with that warning, the HSE06 gaps were within 0.1 eV of VASP's. Its effect on the slabs is untested.", "warnings": ["Nothing tests how far the two crystals would react in time, or whether this interface could be grown. Other faces, endings or oxygen contents can give very different values."], "caution": "Some of these results are doubtful; see the notes after them.", "substrate": {"formula": "MgPSe3", "space_group": "R-3", "lattice_lengths_A": [6.392, 6.392, 20.19], "face": "(0001)", "cells_in_the_ending": 1, "outer_planes_before_relaxing": "Se₃, P at 0.6 Å, Mg₂ at 1.7 Å, P at 2.8 Å", "on_the_relaxed_bare_face": "each element's outermost atom lies at a depth of 0.0 Å for Se, 0.6 Å for P and 1.7 Å for Mg", "hse06_gap_eV": 3.0, "r2scan_rvv10_gap_without_spin_orbit_coupling_eV": 2.45, "spin_orbit_coupling_included": true, "bare_ionisation_energy_eV": 6.61, "bare_electron_affinity_eV": 3.61}, "film": {"formula": "TiTc", "space_group": "Pm-3m", "lattice_lengths_A": [3.088, 3.088, 3.088], "face": "(110)", "cells_in_the_ending": 1, "outer_planes_before_relaxing": "TiTc, TiTc at 2.2 Å", "on_the_relaxed_bare_face": "each element's outermost atom lies at a depth of 0.0 Å for Tc and 0.1 Å for Ti", "note": "The lattice lengths are the unstrained crystal's, and the bare levels the strained film's.", "bare_work_function_eV": 4.64}, "fit": "8 cells of TiTc(110) on 3 of MgPSe₃(0001), with [001] along [1-210], in 106.1 Å² and 186 atoms; the film is strained by +3.5% and −4.9% in the plane and +1.9% along its normal", "values": {"electron_barrier_eV": 1.63, "hole_barrier_eV": 1.38, "work_of_separation_J_per_m2": 2.77, "shortest_distance_across_A": 2.35, "interface_dipole_eV": -0.6}, "standard_errors": {}, "definitions": {"electron_barrier_eV": "The substrate's conduction edge less the Fermi level.", "hole_barrier_eV": "The Fermi level less the substrate's valence edge.", "work_of_separation_J_per_m2": "The energy to part the interface into two relaxed slabs, with the film still strained.", "shortest_distance_across_A": "The shortest distance between an atom of the substrate and one of the film.", "interface_dipole_eV": "How far joining raises the film's levels against the substrate's, from where a common vacuum level puts them."}, "search": ["the learned potential PET-MAD, with D3's dispersion, relaxed 32 placings, and has a work of separation of 2.95 J/m² for this one", "MgPSe₃ ends, before relaxing and in one cell of its face, in Se₃, P at 0.6 Å, Mg₂ at 1.7 Å, P at 2.8 Å", "TiTc ends, before relaxing and in one cell of its face, in TiTc, TiTc at 2.2 Å"], "other_endings": [], "bonding": "shortest distance across 2.35 Å (Tc–P, the film's atom first); contacts within 1.17 times their covalent radii and 0.7 Å of both atoms' shortest: Tc–P 5.7 per nm² at 2.35–2.59 Å, Ti–P 3.8 per nm² at 2.42–2.55 Å, Tc–Se 17.0 per nm² at 2.45–2.70 Å, Ti–Se 11.3 per nm² at 2.48–2.58 Å", "structure": {"cell_A": [[6.392, 0.0, 0.0], [-3.196, 16.606, 0.0], [0.0, 0.0, 43.2]], "symbols": "Se Se Se P Mg Mg P Se Se Se Se Se Se P Mg Mg P Se Se Se Se Se Se P Mg Mg P Se Se Se Se Se Se P Mg Mg P Se Se Se Se Se Se P Mg Mg P Se Se Se Se Se Se P Mg Mg P Se Se Se Se Se Se P Mg Mg P Se Se Se Se Se Se P Mg Mg P Se Se Se Se Se Se P Mg Mg P Se Se Se Ti Tc Ti Tc Ti Tc Ti Tc Ti Tc Ti Tc Ti Tc Ti Tc Ti Tc Ti Tc Ti Tc Ti Tc Ti Tc Ti Tc Ti Tc Ti Tc Ti Tc Ti Tc Ti Tc Ti Tc Ti Tc Ti Tc Ti Tc Ti Tc Ti Tc Ti Tc Ti Tc Ti Tc Ti Tc Ti Tc Ti Tc Ti Tc Ti Tc Ti Tc Ti Tc Ti Tc Ti Tc Ti Tc Ti Tc Ti Tc Ti Tc Ti Tc Ti Tc Ti Tc Ti Tc Ti Tc Ti Tc Ti Tc", "substrate_atoms": 90, "positions_from_the_learned_potential_A": [[4.24, 3.67, 6.61], [4.25, 0.02, 6.61], [1.08, 1.84, 6.61], [3.19, 1.84, 7.22], [-0.0, 3.69, 8.32], [6.39, 0.0, 8.34], [3.2, 1.85, 9.43], [2.15, 0.02, 10.04], [2.13, 3.67, 10.04], [5.3, 1.86, 10.04], [1.04, 1.84, 13.32], [4.27, 3.72, 13.32], [1.09, 5.51, 13.32], [0.0, 0.0, 13.93], [3.2, 1.85, 15.01], [0.0, 3.69, 15.06], [3.2, 5.54, 16.14], [2.16, 3.7, 16.75], [5.32, 1.82, 16.75], [2.11, 0.02, 16.75], [1.07, 5.44, 19.98], [1.08, 1.93, 19.95], [4.49, 3.7, 20.11], [0.15, 3.68, 21.05], [3.21, 5.53, 21.37], [3.21, 1.86, 21.37], [5.62, 3.75, 23.74], [5.62, 1.11, 23.52], [4.08, 6.4, 23.73], [2.45, 3.69, 23.47], [1.05, 9.21, 6.61], [1.05, 5.55, 6.61], [4.28, 7.37, 6.61], [-0.0, 7.38, 7.22], [3.19, 9.23, 8.32], [3.19, 5.54, 8.34], [-0.0, 7.38, 9.43], [-1.05, 5.55, 10.04], [-1.06, 9.2, 10.04], [2.11, 7.39, 10.04], [4.23, 7.37, 13.32], [1.07, 9.26, 13.32], [-2.11, 11.05, 13.32], [3.2, 5.54, 13.93], [-0.0, 7.38, 15.01], [3.2, 9.23, 15.06], [-0.0, 11.07, 16.14], [-1.04, 9.23, 16.75], [2.12, 7.35, 16.75], [5.3, 5.56, 16.75], [4.26, 11.02, 19.97], [4.27, 7.49, 20.0], [1.3, 9.21, 20.12], [3.36, 9.26, 21.06], [0.02, 11.05, 21.35], [0.02, 7.38, 21.39], [2.43, 9.07, 23.74], [0.88, 6.44, 23.72], [2.42, 11.69, 23.53], [-0.74, 9.14, 23.48], [-2.15, 14.75, 6.61], [4.25, 11.09, 6.61], [1.08, 12.91, 6.61], [3.19, 12.92, 7.22], [-0.0, 14.76, 8.32], [-0.0, 11.07, 8.34], [3.2, 12.92, 9.43], [2.15, 11.09, 10.04], [2.13, 14.74, 10.04], [-1.09, 12.93, 10.04], [1.04, 12.91, 13.32], [-2.12, 14.79, 13.32], [1.09, 16.58, 13.32], [0.0, 11.07, 13.93], [3.2, 12.92, 15.01], [0.0, 14.76, 15.06], [3.2, 16.61, 16.14], [2.16, 14.77, 16.75], [-1.07, 12.89, 16.75], [2.11, 11.09, 16.75], [0.93, 16.48, 20.03], [0.97, 13.05, 20.06], [-2.05, 14.74, 19.79], [-0.15, 14.76, 21.06], [3.19, 16.54, 21.18], [3.2, 13.01, 21.28], [1.0, 14.71, 23.81], [-0.71, 12.22, 23.62], [2.48, 0.59, 23.6], [-2.47, 14.7, 23.67], [2.46, 4.33, 36.55], [0.86, 6.41, 36.59], [2.46, 6.41, 34.41], [0.86, 4.33, 34.42], [2.46, 4.33, 32.2], [0.86, 6.41, 32.2], [2.46, 6.4, 29.97], [0.86, 4.33, 29.98], [2.46, 4.32, 27.77], [0.86, 6.41, 27.71], [2.46, 6.45, 25.63], [0.85, 4.32, 25.33], [2.46, 0.18, 36.55], [0.86, 2.26, 36.59], [2.46, 2.26, 34.41], [0.86, 0.18, 34.42], [2.46, 0.18, 32.2], [0.86, 2.26, 32.2], [2.46, 2.25, 29.96], [0.86, 0.18, 29.99], [2.45, 0.18, 27.76], [0.88, 2.25, 27.71], [2.46, 2.23, 25.55], [0.8, 0.17, 25.37], [-0.74, 12.63, 36.55], [-2.34, 14.71, 36.59], [-0.74, 14.71, 34.41], [-2.33, 12.64, 34.42], [-0.74, 12.64, 32.2], [-2.34, 14.71, 32.2], [-0.74, 14.71, 29.96], [-2.33, 12.64, 29.99], [-0.74, 12.64, 27.77], [-2.32, 14.71, 27.72], [-0.73, 14.71, 25.55], [-2.4, 12.64, 25.39], [-0.74, 8.48, 36.55], [4.06, 10.56, 36.59], [-0.74, 10.56, 34.41], [4.06, 8.48, 34.42], [-0.74, 8.48, 32.2], [4.06, 10.56, 32.2], [-0.74, 10.56, 29.97], [4.06, 8.48, 29.99], [-0.74, 8.49, 27.78], [4.07, 10.56, 27.72], [-0.74, 10.59, 25.57], [4.04, 8.51, 25.34], [-0.74, 4.33, 36.55], [4.06, 6.41, 36.59], [-0.74, 6.41, 34.41], [4.06, 4.33, 34.42], [-0.74, 4.33, 32.2], [4.06, 6.41, 32.2], [-0.74, 6.41, 29.97], [4.05, 4.33, 29.98], [-0.74, 4.33, 27.82], [4.06, 6.41, 27.71], [-0.73, 6.36, 25.63], [4.04, 4.32, 25.38], [5.65, 0.18, 36.55], [4.06, 2.26, 36.59], [5.66, 2.26, 34.41], [4.06, 0.18, 34.42], [5.65, 0.18, 32.2], [4.06, 2.26, 32.2], [5.65, 2.26, 29.98], [4.05, 0.18, 29.99], [5.66, 0.18, 27.82], [4.05, 2.25, 27.72], [5.67, 2.26, 25.74], [4.13, 0.13, 25.38], [2.46, 12.63, 36.55], [0.86, 14.71, 36.59], [2.46, 14.71, 34.41], [0.86, 12.64, 34.42], [2.46, 12.64, 32.2], [0.86, 14.71, 32.2], [2.46, 14.71, 29.98], [0.86, 12.64, 29.99], [2.46, 12.64, 27.83], [0.85, 14.71, 27.73], [2.46, 14.71, 25.71], [0.93, 12.69, 25.4], [2.46, 8.48, 36.55], [0.86, 10.56, 36.59], [2.46, 10.56, 34.41], [0.86, 8.48, 34.42], [2.46, 8.48, 32.2], [0.86, 10.56, 32.2], [2.46, 10.56, 29.99], [0.86, 8.48, 29.99], [2.46, 8.48, 27.82], [0.85, 10.57, 27.73], [2.47, 10.55, 25.75], [0.84, 8.5, 25.39]], "relaxed_positions_A": [[4.24, 3.67, 6.61], [4.25, 0.02, 6.61], [1.08, 1.84, 6.61], [3.19, 1.84, 7.22], [-0.0, 3.69, 8.32], [6.39, 0.0, 8.34], [3.2, 1.85, 9.43], [2.15, 0.02, 10.04], [2.13, 3.67, 10.04], [5.3, 1.86, 10.04], [1.04, 1.84, 13.32], [4.27, 3.72, 13.32], [1.09, 5.51, 13.32], [0.0, 0.0, 13.93], [3.2, 1.85, 15.01], [0.0, 3.69, 15.06], [3.2, 5.54, 16.14], [2.16, 3.7, 16.75], [5.32, 1.82, 16.75], [2.11, 0.02, 16.75], [1.1, 5.49, 20.0], [1.1, 1.96, 19.89], [4.51, 3.74, 20.1], [0.19, 3.69, 21.05], [3.3, 5.62, 21.3], [3.21, 1.91, 21.31], [5.57, 3.9, 23.82], [5.66, 1.0, 23.59], [4.03, 6.35, 23.78], [2.42, 3.65, 23.61], [1.05, 9.21, 6.61], [1.05, 5.55, 6.61], [4.28, 7.37, 6.61], [-0.0, 7.38, 7.22], [3.19, 9.23, 8.32], [3.19, 5.54, 8.34], [-0.0, 7.38, 9.43], [-1.05, 5.55, 10.04], [-1.06, 9.2, 10.04], [2.11, 7.39, 10.04], [4.23, 7.37, 13.32], [1.07, 9.26, 13.32], [-2.11, 11.05, 13.32], [3.2, 5.54, 13.93], [0.0, 7.38, 15.01], [3.2, 9.23, 15.06], [0.0, 11.07, 16.14], [-1.04, 9.23, 16.75], [2.12, 7.35, 16.75], [5.3, 5.56, 16.75], [4.21, 11.14, 19.93], [4.34, 7.61, 20.03], [1.32, 9.27, 20.13], [3.38, 9.38, 21.1], [0.01, 11.17, 21.19], [0.1, 7.43, 21.4], [2.38, 8.84, 23.82], [0.83, 6.4, 23.79], [2.45, 11.74, 23.6], [-0.78, 9.12, 23.63], [-2.15, 14.75, 6.61], [4.25, 11.09, 6.61], [1.08, 12.91, 6.61], [3.19, 12.92, 7.22], [-0.0, 14.76, 8.32], [-0.0, 11.07, 8.34], [3.2, 12.92, 9.43], [2.15, 11.09, 10.04], [2.13, 14.74, 10.04], [-1.09, 12.93, 10.04], [1.04, 12.91, 13.32], [-2.12, 14.79, 13.32], [1.09, 16.58, 13.32], [0.0, 11.07, 13.93], [3.2, 12.92, 15.01], [0.0, 14.76, 15.06], [3.2, 16.61, 16.14], [2.16, 14.77, 16.75], [-1.07, 12.89, 16.75], [2.11, 11.09, 16.75], [0.94, 16.57, 19.95], [1.02, 13.15, 19.99], [-2.07, 14.79, 19.79], [-0.12, 14.85, 20.99], [3.18, 16.62, 21.14], [3.19, 13.09, 21.33], [0.97, 14.67, 23.85], [-0.68, 12.09, 23.65], [2.5, 0.65, 23.63], [-2.38, 14.66, 23.73], [2.45, 4.3, 36.61], [0.85, 6.38, 36.65], [2.45, 6.38, 34.47], [0.85, 4.3, 34.48], [2.45, 4.3, 32.26], [0.85, 6.38, 32.26], [2.44, 6.37, 30.04], [0.84, 4.3, 30.03], [2.43, 4.28, 27.86], [0.83, 6.37, 27.76], [2.42, 6.42, 25.74], [0.83, 4.28, 25.45], [2.45, 0.15, 36.61], [0.85, 2.23, 36.65], [2.45, 2.23, 34.47], [0.85, 0.15, 34.48], [2.45, 0.15, 32.26], [0.85, 2.23, 32.26], [2.44, 2.22, 30.04], [0.86, 0.14, 30.02], [2.46, 0.15, 27.85], [0.85, 2.22, 27.76], [2.43, 2.2, 25.68], [0.83, 0.17, 25.4], [-0.75, 12.6, 36.61], [-2.35, 14.69, 36.65], [-0.75, 14.68, 34.47], [-2.34, 12.61, 34.48], [-0.75, 12.61, 32.26], [-2.35, 14.68, 32.26], [-0.74, 14.69, 30.03], [-2.34, 12.62, 30.03], [-0.74, 12.61, 27.86], [-2.32, 14.68, 27.72], [-0.7, 14.68, 25.66], [-2.36, 12.59, 25.41], [-0.75, 8.45, 36.61], [4.05, 10.53, 36.65], [-0.75, 10.53, 34.47], [4.05, 8.46, 34.48], [-0.75, 8.46, 32.26], [4.05, 10.53, 32.26], [-0.75, 10.54, 30.05], [4.04, 8.46, 30.04], [-0.76, 8.47, 27.87], [4.05, 10.54, 27.76], [-0.76, 10.55, 25.71], [4.03, 8.47, 25.46], [-0.75, 4.3, 36.61], [4.05, 6.38, 36.65], [-0.75, 6.38, 34.47], [4.05, 4.3, 34.48], [-0.75, 4.3, 32.26], [4.05, 6.38, 32.26], [-0.76, 6.38, 30.04], [4.04, 4.3, 30.04], [-0.77, 4.29, 27.9], [4.02, 6.38, 27.76], [-0.78, 6.34, 25.74], [3.98, 4.28, 25.51], [5.64, 0.15, 36.61], [4.05, 2.23, 36.65], [5.65, 2.23, 34.47], [4.05, 0.15, 34.48], [5.64, 0.15, 32.26], [4.05, 2.23, 32.26], [5.64, 2.22, 30.06], [4.05, 0.15, 30.03], [5.66, 0.16, 27.88], [4.03, 2.21, 27.76], [5.64, 2.25, 25.75], [4.1, 0.14, 25.41], [2.45, 12.6, 36.61], [0.85, 14.69, 36.65], [2.45, 14.68, 34.47], [0.85, 12.61, 34.48], [2.45, 12.61, 32.26], [0.85, 14.68, 32.26], [2.45, 14.68, 30.05], [0.85, 12.62, 30.03], [2.46, 12.6, 27.88], [0.86, 14.68, 27.73], [2.48, 14.68, 25.74], [0.91, 12.61, 25.43], [2.45, 8.45, 36.61], [0.85, 10.53, 36.65], [2.45, 10.53, 34.47], [0.85, 8.46, 34.48], [2.45, 8.46, 32.26], [0.85, 10.53, 32.26], [2.45, 10.54, 30.06], [0.84, 8.46, 30.04], [2.43, 8.47, 27.9], [0.84, 10.55, 27.77], [2.45, 10.5, 25.75], [0.79, 8.48, 25.52]], "largest_force_eV_per_A": 0.044}, "notes_on_the_results": {"warnings": ["The joined cell has rearranged, moving an atom of Se in MgPSe₃ by 1.9 Å, and another search could end elsewhere.", "The crystals have begun to react or mix, and the values include that. These atoms have lost at least half of their shortest bonds to their own crystal, and are bonded to the other: 2 P of MgPSe₃ (from Se to Tc), 5 Se of MgPSe₃ (from P to Ti), 4 Se of MgPSe₃ (from P to Tc) and 1 P of MgPSe₃ (from Se to Ti)."]}, "run_times": ["structure search with the learned potential PET-MAD and D3 (186 atoms): 397 s on 16 vCPUs (AMD EPYC).", "r²SCAN+rVV10 potentials and edges of a bulk crystal in our DFT code (10 atoms): 7 s on 16 vCPUs (AMD EPYC).", "HSE06 band edges of a bulk crystal in our DFT code (10 atoms): 19 s on 16 vCPUs (Intel Xeon).", "r²SCAN+rVV10 relaxation of a slab in our DFT code, 3 runs (90 to 186 atoms): 100 to 1,786 s each on 16 vCPUs (AMD EPYC).", "r²SCAN+rVV10 single point of a slab in our DFT code (186 atoms): 291 s on 60 vCPUs (Intel Xeon).", "r²SCAN+rVV10 single point of a slab in our DFT code, 2 runs (90 to 96 atoms): 170 to 318 s each on 16 vCPUs (AMD EPYC, Intel Xeon)."]}